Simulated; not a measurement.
{"what": "One Ar atom of 25 eV hits bare Si(100), with buckled dimers (p(2×2)), at 30° from the normal, as an ion from a plasma would", "aimed_at": "point 1 of an evenly scattered sequence, travelling at 198° from the x axis", "series": "Other records change one of the energy, the projectile, the angle, the aim and the surface.", "method": "Born–Oppenheimer dynamics on r²SCAN forces from plane-wave PAW DFT in VASP, at a cutoff of 400 eV, with the PAW files Si_GW, H_GW and Ar_GW, the Γ point, Gaussian smearing of 0.08 eV and no dipole correction. Our script moved the atoms by velocity Verlet, with a varying time step. The slab was relaxed in r²SCAN, to forces of 0.04 eV/Å, and starts at rest, with no thermal or zero-point motion. The Ar arrives as a neutral atom with 25 eV far from the surface, and stands for an ion that has been neutralised on its way in. The atoms at the slab's back are on weak springs, with friction and a mass of at least 16 daltons, so that they take up the shock as a deep solid would. Atoms over 6.1 Å to the side of the first contact have a weaker friction, which takes up what would have spread sideways, unless the projectile has touched them or they're off their sites. Spin-polarised states are tried as atoms come loose. They're also tried every 70 steps while a bond is broken. From 359 fs on, up to 32 more trials come every four steps while a recoil of B, C, N, O, S, Se, Mo or W that has been torn from its bonds has no moment, or has come back with a high spin (when a lower one is tried), and up to 20 of them every ten steps while a bond is broken and there's no spin. A torn recoil counts as loose. If a trial's state is lower, and the atom or group that gains the moment is loose, that gets the difference back as motion, having been pulled back by too high a state. Otherwise the difference is lost. Whatever comes clear of the slab is taken out of the cell, and its energy is corrected for the rest of its way by calculating it and the slab apart. The run ends 60 fs after the last atom had 1 eV or was on its way out, or at a limit of time or steps. It goes on for up to 510 fs after the hardest collision while a halogen, or a projectile heavier than He, is driven in and most of the energy is potential, since it may then rebound. If a bond has changed, an atom other than H is over 2 Å from its place, or the slab has gained or lost an atom, it's then relaxed with its back held, which is a sudden quench.", "surface": "The slab was cut from the bulk crystal, with 7 atomic layers and an H-capped back. The lowest 2 layers and their H are held. The p(2×2) buckling stands in for the real face's closely related c(4×2). For this impact it was repeated sideways, to 2 times the area and thickened by 2.7 Å of its crystal. The cell is Si₁₄₄H₃₂, over 236 Å², and 11.9 Å thick. Here only 64 atoms count as its back, and the rest are free.", "known_errors": "This is one trajectory, and no yield or mean. The first collision changes smoothly with the aim and the energy, but what leaves and what damage stays can change wholly with a shift of a few tenths of an Å, as a real surface's vibrations would bring. The surface is undamaged, where one under a plasma is soon disordered. The electrons stay in their ground state, so an ion's neutralisation energy and any heating of the electrons are left out. Along the part of its path that lies no more than 1 Å outside the slab, Lindhard and Scharff's formula puts the projectile's loss to them at 0.8 eV (3% of its energy), which is only a rough guide for so slow an atom. The usual cells' sizes and frictions were tested with the learned potential NEP89 and a ZBL repulsion, on 780 impacts of Ar at 25 to 75 eV on 13 surfaces, against cells of about 800 to 1,500 atoms, which for the amorphous ones were wider but no deeper. The projectile's fate was the same in 97%, and the energy that it kept differed by a mean 0.4% of the impact's. Where either cell lost an atom off its top, both lost as many in about 70%. The counts of broken bonds differed by 28% of their mean. This sort of impact hasn't been checked against measurements.", "depths": "Depths count down from the host's top, which is the highest atom of its own elements in the slab at rest, outside any loose molecule, and are negative above that. Bonds are judged by distance.", "first_atoms_near_the_line_of_flight_in_r²SCAN": [{"atom": "Si", "depth_Å": 0.0, "off_the_line_by_Å": 0.69, "bonded_to": "3 Si", "its_shortest_bond_Å": 2.32}, {"atom": "Si", "depth_Å": 1.43, "off_the_line_by_Å": 1.27, "bonded_to": "4 Si", "its_shortest_bond_Å": 2.33}, {"atom": "Si", "depth_Å": 2.98, "off_the_line_by_Å": 1.23, "bonded_to": "4 Si", "its_shortest_bond_Å": 2.33}, {"atom": "Si", "depth_Å": 4.31, "off_the_line_by_Å": 1.98, "bonded_to": "4 Si", "its_shortest_bond_Å": 2.33}], "outcome_in_r²SCAN": "The Ar is reflected, and keeps 1.66 eV (6.6% of its energy). Nothing else leaves within 500 fs. Once relaxed, atoms of the slab that have moved by over 1 Å: 5 Si (the deepest began 1.4 Å beneath the host's top), of which 1 took a like atom's place. The furthest move is 3.16 Å. Bonds between its remaining atoms that are broken: 4 Si–Si. New ones: 6 Si–Si (2.30 to 2.68 Å).", "the_trajectory_in_r²SCAN": {"fs": 500, "steps": 189, "the_projectile's_greatest_depth_Å": 0.9, "its_closest_approaches_Å": {"Si": 1.59}, "falls_to_a_lower_electronic_state": ["0.05 eV at 146 fs", "0.17 eV at 360 fs"], "what_came_clear": [{"what": "Ar", "through": "the top", "clear_after_fs": 272, "kinetic_energy_far_away_eV": 1.66, "degrees_from_the_normal": 36, "turned_by_degrees": 125, "cost_of_the_rest_of_its_way_when_taken_out_eV": 0.02}], "greatest_kinetic_energy_of_one_of_the_slab's_atoms_eV": {"Si": {"in_the_trajectory": 10.71, "from_a_head-on_collision_of_two_free_atoms": 24.24}}, "where_the_energy_is_at_the_end_eV": {"the_motion_of_all_that_left": 1.66, "the_motion_of_all_that_stayed": 6.21, "potential_energy": 8.86, "taken_up_by_friction": 8.0, "lost_in_changes_of_electronic_state": 0.22, "lost_by_the_total's_error": 0.05}, "some_steps": {"columns": ["fs", "the projectile's depth, Å", "its kinetic energy, eV", "its nearest atom, Å", "the slab's kinetic energy, eV", "the potential energy, eV"], "rows": [[1.2, -2.94, 25.01, "Si 3.75", 0.0, 0.0], [7.1, -2.38, 24.84, "Si 3.11", 0.0, 0.16], [13.1, -1.82, 23.93, "Si 2.49", 0.02, 1.06], [19.2, -1.26, 20.97, "Si 1.93", 0.27, 3.75], [26.3, -0.7, 11.09, "Si 1.59", 4.56, 9.41], [37.7, -0.17, 5.1, "Si 2.22", 12.81, 7.07], [51.6, 0.24, 4.68, "Si 2.80", 12.07, 8.26], [80.2, 0.78, 2.95, "Si 2.63", 11.34, 10.66], [143.5, 0.32, 1.2, "Si 2.87", 6.13, 16.96], [212.5, -1.24, 1.69, "Si 3.91", 6.29, 15.1], [260.5, -2.34, 1.68, "Si 4.04", 6.58, 13.8], [302.5, null, null, null, 7.32, 12.25], [470.5, null, null, null, 6.12, 9.52]]}}, "the_hardest_collision": {"about": "The step with the greatest force on the projectile, before anything had left. Its potential energy counts from the slab at rest and the projectile far away, and is a single point in each method on r²SCAN's structures. ", "fs": 26.3, "depth_Å": -0.7, "nearest_atom": "Si", "distance_Å": 1.59, "r²SCAN_force_eV_per_Å": 28.2, "the_projectile's_kinetic_energy_eV": 11.09, "potential_energy_eV": {"r²SCAN": 9.41, "r²SCAN+rVV10": 9.27, "PBEsol": 8.83, "RPBE": 9.85}, "the_methods'_spread": "1.02 eV, which is 4% of the impact's energy"}, "afterwards": {"about": "The slab was relaxed in r²SCAN to forces of 0.05 eV/Å, which can leave a few tenths of an eV of strain. The lasting energy is that of this slab, and of each atom or group that was taken out, relaxed and at rest, over the untouched slab's and the free projectile's. The other methods' are single points on r²SCAN's structures. One k-point couples the damage to its periodic images, so each method's value includes +0.73 eV, by which a shifted 2×2 mesh changes r²SCAN's on the same structures. Each atom's places are those of its periodic image that began nearest the first contact, which needn't be the one that was pushed.", "lasting_energy_eV (negative is downhill)": {"r²SCAN": 3.1, "r²SCAN+rVV10": 3.01, "PBEsol": 2.5, "RPBE": 3.05}, "methods_on_its_sign": "they agree", "starting_places_with_no_like_atom_within_1_Å": "4 Si", "the_furthest_moves_of_over_1_Å": ["Si from -3.34 1.48 -0.71 to -5.62 3.40 0.38", "Si from -1.78 -0.08 0.00 to -3.86 1.01 -1.08", "Si from -0.88 4.45 -0.01 to -1.27 3.86 -1.01", "Si from -5.40 0.67 -1.45 to -6.10 1.28 -0.65", "Si from -2.53 3.54 -1.45 to -3.58 3.36 -1.01"]}, "starting_structure": {"about": "36 atoms at and beneath the first contact, relaxed in r²SCAN. All places are in Cartesian Å, with x and y from the aim, and z from the host's top. The line of flight crosses x = y = 0 at z = 1.99.", "cell": [[10.872, 10.872, 0.0], [-10.872, 10.872, 0.0], [0.0, 0.0, 25.9]], "r²SCAN_gap_on_these_k-points_eV": 0.43, "atoms": ["Si -1.78 -0.08 0.00", "Si 3.65 5.36 0.00", "Si -0.88 4.45 -0.01", "Si 4.55 -0.98 -0.01", "Si -6.32 -0.98 -0.01", "Si -0.88 -6.42 -0.01", "Si -4.76 -2.54 -0.70", "Si 0.69 2.89 -0.71", "Si 2.09 -3.95 -0.71", "Si -3.34 1.48 -0.71", "Si -0.12 0.83 -1.43", "Si -2.70 -1.73 -1.43", "Si 2.74 3.70 -1.44", "Si 2.91 -1.90 -1.45", "Si -2.53 3.54 -1.45", "Si 0.04 -4.76 -1.45", "Si -5.40 0.67 -1.45", "Si 5.47 0.67 -1.45", "Si 0.04 6.11 -1.45", "Si -1.33 -3.25 -2.67", "Si 1.39 -0.53 -2.67", "Si 4.11 2.19 -2.68", "Si -1.32 2.18 -2.98", "Si -4.04 -0.53 -2.98", "Si 1.39 4.90 -2.98", "Si 4.11 -3.25 -2.98", "Si 0.05 -1.92 -4.08", "Si 2.73 0.85 -4.08", "Si -2.71 -4.59 -4.08", "Si -2.66 0.81 -4.31", "Si 0.01 3.57 -4.31", "Si -1.27 -0.59 -5.55", "Si 1.41 2.17 -5.55", "Si 1.37 -3.23 -5.55", "Si 4.05 -0.48 -5.55", "Si 0.05 0.81 -6.90"]}, "run_times": ["r²SCAN relaxation in VASP (176 atoms): 1,310 s on 32 vCPUs (Intel Xeon).", "single points of a free atom or molecule in VASP, in several spin states (r²SCAN) (1 atoms): 32 s on 16 vCPUs (AMD EPYC).", "a leg of a r²SCAN trajectory in VASP, 4 runs (177 atoms): 940 to 7,703 s each on 32 vCPUs (AMD EPYC).", "single points in VASP (r²SCAN, r²SCAN+rVV10, PBEsol, RPBE), 3 runs (176 to 177 atoms): 286 to 1,030 s each on 32 vCPUs (AMD EPYC, Intel Xeon).", "single points of a free atom or molecule in VASP, in several spin states (r²SCAN, r²SCAN+rVV10, PBEsol, RPBE) (1 atoms): 54 s on 16 vCPUs (AMD EPYC).", "r²SCAN relaxation in VASP, after an impact (176 atoms): 4,614 s on 32 vCPUs (Intel Xeon).", "single point in VASP (r²SCAN), 2 runs (176 atoms): 540 to 1,090 s each on 32 vCPUs (Intel Xeon).", "r²SCAN single point in VASP, with Bader's charges by critic2 (176 atoms): 283 s on 32 vCPUs (AMD EPYC)."]}